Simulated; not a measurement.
{"material": "P-3m1 La₂O₃(0001) on R-3m RbNdSe₂(0001)", "family": "junctions of semiconductors and insulators", "design": {"substrate": "RbNdSe2", "film": "La2O3", "fit": 1}, "method": "One abrupt interface between two stoichiometric slabs in vacuum, at 0 K, with the film strained to the substrate. Indices are on the axes of each space group's standard setting. Each crystal was relaxed beforehand in r²SCAN+rVV10 in VASP. The learned potential PET-MAD ranked its faces and endings, and with D3 chose the arrangement, and but for magnetic metals and some other magnets set the film's thinning and inner displacements and each slab's far face, which DFT holds as they are. r²SCAN+rVV10 in our DFT code (PAW, 480 eV, dipole correction) relaxed up to 6 Å on each side of the interface, and the same atoms of each slab alone, for up to three pairs of endings. The values are those of the pair with the highest work of separation less the cost of its two cuts, which is the potential's less what the bare slabs gain in DFT. Band edges are those of the unstrained bulk crystals in HSE06, plus any spin–orbit shift from r²SCAN in VASP, lined up by the atoms' potentials in each slab's middle, and followed to the interface along any field there.", "check_against_measurements": {"summary": "The valence offsets were compared with published measurements on 103 pairs, whatever face was measured, and the conduction offsets on 40, many of them derived from measured gaps. They were 0.91 and 0.93 eV off (root mean square). Half of the valence offsets were within 0.38 eV, but 19 missed by over 1 eV, and the worst by 3.9 eV. Sorted afterwards, those with a face that is said to be made neutral by a partly filled plane, or with a warning of a field, did no better than predicting no change, and those with a gap of over 6 eV were about 1.2 eV off. The work and the dipole are unchecked. About a fifth of the library was added after this comparison: most of its magnets, ordered alloys and semimetals, every crystal of over 24 atoms, and those with Pr, Nd or a noble gas.", "properties": {"valence offset": {"bar": "missed, with a mean error in a change of 0.92 eV, against a bar of 0.35 and 1.76 for predicting no change", "least_change_taken_as_resolved": "0.95 eV"}, "conduction offset": {"bar": "missed, with a mean error in a change of 0.70 eV, against a bar of 0.35 and 1.42 for predicting no change", "least_change_taken_as_resolved": "0.95 eV"}}}, "warnings": ["The 4f electrons of Nd are held in the core, as for a trivalent atom, by pslibrary's PAW files with an added f projector that was set by agreement with VASP.", "In real RbNdSe₂, 4f levels can lie inside this gap, which may then be narrower, and neither code has them.", "Nothing tests how far the two crystals would react in time, or whether this interface could be grown. Other faces, endings or oxygen contents can give very different values."], "caution": "Some of these results are doubtful; see the notes after them.", "substrate": {"formula": "RbNdSe2", "space_group": "R-3m", "lattice_lengths_A": [4.344, 4.344, 23.773], "face": "(0001)", "cells_in_the_ending": 2, "outer_planes_before_relaxing": "Rb, Se₂ at 2.4 Å", "on_the_relaxed_bare_face": "each element's outermost atom lies at a depth of 0.0 Å for Rb, 2.0 Å for Se and 3.6 Å for Nd", "hse06_gap_eV": 2.51, "r2scan_rvv10_gap_without_spin_orbit_coupling_eV": 2.18, "spin_orbit_coupling_included": true, "bare_ionisation_energy_eV": 2.2, "bare_electron_affinity_eV": -0.31}, "film": {"formula": "La2O3", "space_group": "P-3m1", "lattice_lengths_A": [3.924, 3.924, 6.077], "face": "(0001)", "cells_in_the_ending": 1, "outer_planes_before_relaxing": "O, La at 0.7 Å, O at 2.1 Å", "on_the_relaxed_bare_face": "each element's outermost atom lies at a depth of 0.0 Å for O and 0.7 Å for La", "note": "The lattice lengths are the unstrained crystal's, and the bare levels the strained film's.", "hse06_gap_eV": 5.27, "r2scan_rvv10_gap_without_spin_orbit_coupling_eV": 4.18, "spin_orbit_coupling_included": true, "bare_ionisation_energy_eV": 6.86, "bare_electron_affinity_eV": 1.59}, "fit": "8 cells of La₂O₃(0001) on 6 of RbNdSe₂(0001), with [11-20] along [1-100], in 98.0 Å² and 192 atoms; the film is strained by −4.1% and −4.1% in the plane and +5.2% along its normal", "values": {"valence_offset_eV": -4.46, "conduction_offset_eV": -1.7, "work_of_separation_J_per_m2": 0.18, "shortest_distance_across_A": 2.99, "interface_dipole_eV": 0.2, "alignment": "staggered (type II), with the lower conduction edge in La₂O₃ and the higher valence edge in RbNdSe₂"}, "standard_errors": {}, "definitions": {"valence_offset_eV": "The film's valence edge less the substrate's.", "conduction_offset_eV": "The film's conduction edge less the substrate's.", "work_of_separation_J_per_m2": "The energy to part the interface into two relaxed slabs, with the film still strained.", "shortest_distance_across_A": "The shortest distance between an atom of the substrate and one of the film.", "interface_dipole_eV": "How far joining raises the film's levels against the substrate's, from where a common vacuum level puts them."}, "search": ["the learned potential PET-MAD, with D3's dispersion, relaxed 32 placings, and has a work of separation of 0.35 J/m² for this one", "RbNdSe₂(0001) is made neutral by a partly filled outer plane, and ends, before relaxing and in 2 cells of its face, in Rb, Se₂ at 2.4 Å", "La₂O₃ ends, before relaxing and in one cell of its face, in O, La at 0.7 Å, O at 2.1 Å", "the potential has no spin, and was given La in place of Nd"], "other_endings": [], "bonding": "shortest distance across 2.99 Å (O–Rb, the film's atom first); contacts within 1.17 times their covalent radii and 0.7 Å of both atoms' shortest: O–Rb 3.1 per nm² at 2.99–3.30 Å, La–Rb 1.0 per nm² at 3.76 Å", "structure": {"cell_A": [[-6.516, -3.762, 0.0], [6.516, -11.286, 0.0], [0.0, 0.0, 57.6]], "symbols": "Rb Se Se Nd Nd Se Se Rb Rb Se Se Nd Nd Se Se Rb Rb Se Se Nd Nd Se Se Rb Rb Se Se Nd Nd Se Se Rb Rb Se Se Nd Nd Se Se Rb Rb Se Se Nd Nd Se Se Rb Rb Se Se Nd Nd Se Se Rb Rb Se Se Nd Nd Se Se Rb Rb Se Se Nd Nd Se Se Rb O La O La O O La O La O O La O La O O La O La O O La O La O O La O La O O La O La O O La O La O O La O La O O La O La O O La O La O O La O La O O La O La O O La O La O O La O La O O La O La O O La O La O O La O La O O La O La O O La O La O O La O La O O La O La O O La O La O O La O La O", "substrate_atoms": 72, "positions_from_the_learned_potential_A": [[-0.03, -7.54, 7.03], [-2.18, -8.78, 9.1], [-0.0, -5.02, 9.06], [2.19, -6.26, 10.71], [-2.19, -6.28, 10.74], [0.0, -7.52, 12.39], [-4.34, -7.52, 12.39], [0.0, -5.02, 14.74], [-2.17, -8.78, 14.74], [-2.17, -6.27, 17.09], [2.17, -6.27, 17.09], [-4.34, -7.52, 18.7], [-0.0, -7.52, 18.7], [0.0, -5.02, 20.31], [-2.17, -8.78, 20.31], [2.17, -6.27, 22.66], [-2.17, -6.27, 22.66], [-0.01, -7.53, 24.92], [-4.33, -7.51, 24.93], [-2.18, -8.79, 26.64], [0.02, -5.01, 26.58], [2.17, -6.27, 28.16], [-2.15, -6.28, 28.23], [0.11, -7.47, 30.38], [-2.2, -3.78, 7.03], [-4.35, -5.02, 9.1], [4.34, -12.54, 9.06], [0.01, -2.5, 10.71], [2.15, -13.8, 10.74], [-2.17, -3.76, 12.39], [-6.52, -3.76, 12.39], [-2.17, -1.25, 14.74], [-4.34, -5.02, 14.74], [-4.34, -2.51, 17.09], [0.0, -2.51, 17.09], [-6.52, -3.76, 18.7], [-2.17, -3.76, 18.7], [-2.17, -1.25, 20.31], [-4.34, -5.02, 20.31], [0.0, -2.51, 22.66], [-4.34, -2.51, 22.66], [-2.19, -3.77, 24.93], [0.02, -15.04, 24.94], [-4.36, -5.03, 26.65], [4.36, -12.53, 26.59], [0.0, -2.52, 28.21], [2.17, -13.78, 28.22], [-2.18, -3.76, 30.3], [2.14, -11.3, 7.03], [-0.0, -12.54, 9.1], [2.17, -8.78, 9.06], [4.36, -10.02, 10.71], [-0.02, -10.04, 10.74], [2.17, -11.29, 12.39], [-2.17, -11.29, 12.39], [2.17, -8.78, 14.74], [-0.0, -12.54, 14.74], [-0.0, -10.03, 17.09], [4.34, -10.03, 17.09], [-2.17, -11.29, 18.7], [2.17, -11.29, 18.7], [2.17, -8.78, 20.31], [-0.0, -12.54, 20.31], [4.34, -10.03, 22.66], [-0.0, -10.03, 22.66], [2.16, -11.3, 24.93], [-2.15, -11.28, 24.93], [-0.02, -12.54, 26.65], [2.19, -8.77, 26.59], [4.33, -10.03, 28.2], [0.01, -10.01, 28.25], [2.16, -11.28, 30.36], [-0.29, -12.98, 50.57], [5.14, -11.1, 49.84], [-5.72, -3.57, 48.24], [-0.3, -12.98, 46.67], [5.14, -11.1, 45.92], [-0.29, -12.98, 44.16], [5.14, -11.1, 43.43], [-5.72, -3.57, 41.85], [-0.3, -12.98, 40.28], [5.13, -11.1, 39.55], [-0.3, -12.98, 37.77], [5.14, -11.1, 37.05], [-5.72, -3.56, 35.42], [-0.29, -12.98, 33.84], [5.1, -11.1, 33.12], [-0.29, -9.22, 50.57], [-1.38, -11.1, 49.84], [0.8, -11.09, 48.24], [-0.3, -9.22, 46.67], [-1.38, -11.1, 45.92], [-0.29, -9.22, 44.16], [-1.38, -11.1, 43.43], [0.79, -11.1, 41.85], [-0.3, -9.22, 40.28], [-1.38, -11.1, 39.55], [-0.3, -9.22, 37.76], [-1.39, -11.1, 37.05], [0.79, -11.1, 35.44], [-0.3, -9.23, 33.94], [-1.37, -11.09, 33.12], [2.96, -11.1, 50.57], [1.88, -12.98, 49.84], [-2.46, -1.68, 48.24], [2.96, -11.1, 46.67], [1.88, -12.98, 45.92], [2.96, -11.1, 44.16], [1.88, -12.98, 43.43], [-2.47, -1.69, 41.85], [2.96, -11.1, 40.28], [1.88, -12.98, 39.55], [2.97, -11.1, 37.76], [1.87, -12.98, 37.07], [-2.46, -1.7, 35.44], [2.97, -11.08, 33.98], [1.91, -12.94, 33.06], [2.96, -7.33, 50.57], [1.88, -9.22, 49.84], [4.05, -9.21, 48.24], [2.96, -7.34, 46.67], [1.88, -9.22, 45.92], [2.96, -7.34, 44.16], [1.88, -9.22, 43.43], [4.05, -9.22, 41.85], [2.96, -7.34, 40.28], [1.88, -9.22, 39.55], [2.96, -7.33, 37.77], [1.87, -9.21, 37.07], [4.04, -9.21, 35.43], [2.95, -7.35, 33.85], [1.85, -9.25, 33.02], [-3.55, -7.33, 50.57], [1.88, -5.45, 49.84], [-2.46, -9.21, 48.24], [-3.56, -7.34, 46.67], [1.88, -5.45, 45.92], [-3.55, -7.34, 44.16], [1.88, -5.45, 43.43], [-2.47, -9.22, 41.85], [-3.55, -7.34, 40.28], [1.88, -5.45, 39.55], [-3.56, -7.34, 37.77], [1.89, -5.45, 37.04], [-2.47, -9.2, 35.41], [-3.54, -7.34, 33.8], [1.84, -5.48, 33.08], [-3.55, -3.57, 50.57], [-4.64, -5.45, 49.84], [-2.46, -5.45, 48.24], [-3.56, -3.57, 46.67], [-4.64, -5.45, 45.92], [-3.55, -3.57, 44.16], [-4.64, -5.45, 43.43], [-2.47, -5.45, 41.85], [-3.55, -3.57, 40.28], [-4.64, -5.45, 39.55], [-3.56, -3.58, 37.76], [-4.64, -5.47, 37.04], [-2.46, -5.46, 35.42], [-3.57, -3.56, 33.95], [-4.62, -5.43, 33.08], [-0.29, -5.45, 50.57], [-1.38, -7.34, 49.84], [0.8, -7.33, 48.24], [-0.3, -5.46, 46.67], [-1.38, -7.33, 45.92], [-0.29, -5.46, 44.16], [-1.38, -7.34, 43.43], [0.79, -7.34, 41.85], [-0.3, -5.46, 40.28], [-1.38, -7.34, 39.55], [-0.29, -5.45, 37.75], [-1.39, -7.33, 37.05], [0.8, -7.34, 35.43], [-0.3, -5.44, 33.95], [-1.33, -7.33, 33.04], [-0.29, -1.69, 50.57], [-1.38, -3.57, 49.84], [0.8, -3.57, 48.24], [-0.3, -1.69, 46.67], [-1.38, -3.57, 45.92], [-0.29, -1.69, 44.16], [-1.38, -3.57, 43.43], [0.79, -3.57, 41.85], [-0.3, -1.69, 40.28], [-1.38, -3.57, 39.55], [-0.29, -1.69, 37.77], [-1.38, -3.57, 37.06], [0.79, -3.56, 35.41], [-0.29, -1.69, 33.85], [-1.4, -3.58, 33.06]], "relaxed_positions_A": [[-0.03, -7.54, 7.03], [-2.18, -8.78, 9.1], [-0.0, -5.02, 9.06], [2.19, -6.26, 10.71], [-2.19, -6.28, 10.74], [0.0, -7.52, 12.39], [-4.34, -7.52, 12.39], [0.0, -5.02, 14.74], [-2.17, -8.78, 14.74], [-2.17, -6.27, 17.09], [2.17, -6.27, 17.09], [-4.34, -7.52, 18.7], [0.0, -7.52, 18.7], [0.0, -5.02, 20.31], [-2.17, -8.78, 20.31], [2.17, -6.27, 22.66], [-2.17, -6.27, 22.66], [-0.01, -7.53, 25.02], [-4.33, -7.52, 25.01], [-2.19, -8.79, 26.64], [0.02, -5.01, 26.61], [2.18, -6.26, 28.23], [-2.17, -6.28, 28.24], [0.04, -7.51, 30.25], [-2.2, -3.78, 7.03], [-4.35, -5.02, 9.1], [4.34, -12.54, 9.06], [0.01, -2.5, 10.71], [2.15, -13.8, 10.74], [-2.17, -3.76, 12.39], [-6.52, -3.76, 12.39], [-2.17, -1.25, 14.74], [-4.34, -5.02, 14.74], [-4.34, -2.51, 17.09], [0.0, -2.51, 17.09], [-6.52, -3.76, 18.7], [-2.17, -3.76, 18.7], [-2.17, -1.25, 20.31], [-4.34, -5.02, 20.31], [0.0, -2.51, 22.66], [-4.34, -2.51, 22.66], [-2.18, -3.77, 25.02], [0.01, -15.04, 25.01], [-4.37, -5.03, 26.64], [4.36, -12.52, 26.62], [0.01, -2.5, 28.24], [2.16, -13.79, 28.23], [-2.18, -3.76, 30.21], [2.14, -11.3, 7.03], [-0.0, -12.54, 9.1], [2.17, -8.78, 9.06], [4.36, -10.02, 10.71], [-0.02, -10.04, 10.74], [2.17, -11.29, 12.39], [-2.17, -11.29, 12.39], [2.17, -8.78, 14.74], [0.0, -12.54, 14.74], [0.0, -10.03, 17.09], [4.34, -10.03, 17.09], [-2.17, -11.29, 18.7], [2.17, -11.29, 18.7], [2.17, -8.78, 20.31], [0.0, -12.54, 20.31], [4.34, -10.03, 22.66], [0.0, -10.03, 22.66], [2.16, -11.29, 25.02], [-2.16, -11.28, 25.01], [-0.03, -12.55, 26.64], [2.19, -8.77, 26.62], [4.35, -10.03, 28.24], [-0.0, -10.03, 28.25], [2.17, -11.28, 30.26], [-0.29, -12.98, 50.54], [5.13, -11.1, 49.81], [-5.72, -3.56, 48.21], [-0.3, -12.98, 46.64], [5.13, -11.1, 45.9], [-0.29, -12.98, 44.13], [5.14, -11.1, 43.4], [-5.72, -3.57, 41.82], [-0.3, -12.98, 40.25], [5.13, -11.1, 39.52], [-0.3, -12.98, 37.73], [5.14, -11.1, 36.99], [-5.73, -3.55, 35.41], [-0.29, -12.99, 33.77], [5.1, -11.11, 33.15], [-0.29, -9.21, 50.54], [-1.38, -11.1, 49.81], [0.8, -11.09, 48.21], [-0.3, -9.22, 46.64], [-1.38, -11.1, 45.9], [-0.29, -9.22, 44.13], [-1.38, -11.1, 43.4], [0.79, -11.1, 41.82], [-0.3, -9.22, 40.25], [-1.38, -11.1, 39.52], [-0.3, -9.22, 37.72], [-1.39, -11.1, 36.98], [0.8, -11.1, 35.43], [-0.3, -9.22, 33.88], [-1.37, -11.09, 33.16], [2.96, -11.1, 50.54], [1.88, -12.98, 49.81], [-2.46, -1.68, 48.21], [2.96, -11.1, 46.64], [1.88, -12.98, 45.9], [2.96, -11.1, 44.13], [1.88, -12.98, 43.4], [-2.47, -1.69, 41.82], [2.96, -11.1, 40.25], [1.88, -12.98, 39.52], [2.97, -11.1, 37.72], [1.87, -12.98, 37.01], [-2.47, -1.71, 35.43], [2.96, -11.09, 33.93], [1.91, -12.95, 33.09], [2.96, -7.33, 50.54], [1.88, -9.22, 49.81], [4.05, -9.21, 48.21], [2.96, -7.34, 46.64], [1.88, -9.21, 45.9], [2.96, -7.34, 44.13], [1.88, -9.22, 43.4], [4.05, -9.22, 41.82], [2.96, -7.34, 40.25], [1.88, -9.22, 39.52], [2.96, -7.33, 37.73], [1.88, -9.21, 37.01], [4.03, -9.21, 35.41], [2.96, -7.35, 33.77], [1.85, -9.25, 33.06], [-3.55, -7.33, 50.54], [1.88, -5.45, 49.81], [-2.46, -9.21, 48.21], [-3.56, -7.34, 46.64], [1.88, -5.45, 45.9], [-3.55, -7.34, 44.13], [1.88, -5.45, 43.4], [-2.47, -9.22, 41.82], [-3.55, -7.34, 40.25], [1.88, -5.45, 39.52], [-3.56, -7.34, 37.73], [1.88, -5.45, 36.98], [-2.47, -9.19, 35.4], [-3.54, -7.35, 33.74], [1.84, -5.47, 33.13], [-3.55, -3.57, 50.54], [-4.64, -5.45, 49.81], [-2.46, -5.45, 48.21], [-3.56, -3.57, 46.64], [-4.64, -5.45, 45.9], [-3.55, -3.57, 44.13], [-4.64, -5.45, 43.4], [-2.47, -5.45, 41.82], [-3.55, -3.57, 40.25], [-4.64, -5.45, 39.52], [-3.56, -3.58, 37.72], [-4.64, -5.46, 36.98], [-2.46, -5.46, 35.42], [-3.56, -3.55, 33.9], [-4.61, -5.43, 33.15], [-0.29, -5.45, 50.54], [-1.38, -7.33, 49.81], [0.8, -7.33, 48.21], [-0.3, -5.46, 46.64], [-1.38, -7.33, 45.9], [-0.29, -5.45, 44.13], [-1.38, -7.34, 43.4], [0.79, -7.33, 41.82], [-0.3, -5.45, 40.25], [-1.38, -7.34, 39.52], [-0.29, -5.46, 37.72], [-1.39, -7.34, 37.0], [0.8, -7.35, 35.42], [-0.3, -5.45, 33.9], [-1.33, -7.33, 33.07], [-0.29, -1.69, 50.54], [-1.38, -3.57, 49.81], [0.8, -3.56, 48.21], [-0.3, -1.69, 46.64], [-1.38, -3.57, 45.9], [-0.29, -1.69, 44.13], [-1.38, -3.57, 43.4], [0.79, -3.57, 41.82], [-0.3, -1.69, 40.25], [-1.38, -3.57, 39.52], [-0.29, -1.69, 37.73], [-1.38, -3.57, 37.0], [0.78, -3.57, 35.4], [-0.29, -1.7, 33.78], [-1.41, -3.59, 33.09]], "largest_force_eV_per_A": 0.066}, "notes_on_the_results": {"warnings": ["RbNdSe₂'s bare levels, and so the dipole, are those of its partly filled plane, and may be far from a real surface's. So may the line-up, where the crystals hardly bond.", "In the slab of La₂O₃, the elements' potentials have shifted from the bulk's by amounts that differ by 0.40 eV, and their mean places its edges."]}, "run_times": ["structure search with the learned potential PET-MAD and D3 (192 atoms): 213 s on 16 vCPUs (AMD EPYC).", "r²SCAN+rVV10 potentials and edges of a bulk crystal in our DFT code, 2 runs (4 to 5 atoms): 5 to 6 s each on 16 vCPUs (AMD EPYC).", "HSE06 band edges of a bulk crystal in our DFT code (4 atoms): 32 s on 16 vCPUs (AMD EPYC).", "HSE06 band edges of a bulk crystal in our DFT code (5 atoms): 7 s on 16 vCPUs (AMD EPYC).", "r²SCAN+rVV10 relaxation of a slab in our DFT code, 3 runs (72 to 192 atoms): 161 to 779 s each on 16 vCPUs (Intel Xeon).", "r²SCAN+rVV10 single point of a slab in our DFT code, 3 runs (72 to 192 atoms): 108 to 538 s each on 16 vCPUs (Intel Xeon)."]}